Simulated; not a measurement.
{"formula": "Ag2B2Se3S", "space_group": "C2", "property": "Raman spectrum", "method": {"name": "harmonic modes at Γ, from force constants, Born charges and Raman tensors by perturbation theory in r²SCAN, with Placzek's formula for a powder's areas at 532 nm and 300 K, off resonance", "program": "The DFT code, with our own scripts for the modes, their symmetries and their areas", "known_error": "In our tests on 40 insulators, half of 110 measured Raman lines were met within 1.4%, and nine in ten within 7%; the line of largest area was the one that is measured strongest in 8 of 10 crystals (whose spectra we took from memory), and no efficiency was set against a measured one."}, "notes": ["Strongest means of largest area. Widths aren't calculated, and a narrow line may stand taller.", "Only a few kinds of bond are examined in naming a mode's motion, so it may also stretch others.", "Stability away from Γ wasn't calculated.", "The remaining notes are on the crystal's structure and ground state.", "r²SCAN puts Cu's and Ag's filled d levels too high, so such a compound's gap is typically 0.6 to 1.1 eV too narrow, and can close."], "caution": "Some of these results are doubtful; see the notes after them.", "values": {"lines_allowed_by_symmetry": 21, "strongest_line_cm-1": 309, "strongest_line_percent_of_area": 14, "strongest_line_efficiency_1e-9_per_cm_per_sr": 400, "total_efficiency_1e-9_per_cm_per_sr": 2800, "lines": [{"frequency_cm-1": 37, "symmetry": "A", "area_percent_of_strongest": null, "kinetic_energy_and_motion": "Ag 74%, Se 24%"}, {"frequency_cm-1": 38, "symmetry": "B", "area_percent_of_strongest": null, "kinetic_energy_and_motion": "Ag 69%, Se 26%"}, {"frequency_cm-1": 62, "symmetry": "A", "area_percent_of_strongest": 24, "kinetic_energy_and_motion": "Ag 95%"}, {"frequency_cm-1": 79, "symmetry": "B", "area_percent_of_strongest": 78, "kinetic_energy_and_motion": "Ag 55%, Se 33%"}, {"frequency_cm-1": 113, "symmetry": "B", "area_percent_of_strongest": 12, "kinetic_energy_and_motion": "Ag 56%, Se 37%"}, {"frequency_cm-1": 117, "symmetry": "A", "area_percent_of_strongest": 10, "kinetic_energy_and_motion": "Ag 52%, Se 41%"}, {"frequency_cm-1": 151, "symmetry": "B", "area_percent_of_strongest": 1, "kinetic_energy_and_motion": "Se 74%, Ag 23%"}, {"frequency_cm-1": 165, "symmetry": "A", "area_percent_of_strongest": 8, "kinetic_energy_and_motion": "Se 71%, Ag 28%"}, {"frequency_cm-1": 191, "symmetry": "B", "area_percent_of_strongest": 3, "kinetic_energy_and_motion": "Se 85%"}, {"frequency_cm-1": 208, "symmetry": "A", "area_percent_of_strongest": 57, "kinetic_energy_and_motion": "Se 97%"}, {"frequency_cm-1": 220, "symmetry": "A", "area_percent_of_strongest": 29, "kinetic_energy_and_motion": "Se 92%"}, {"frequency_cm-1": 223, "symmetry": "B", "area_percent_of_strongest": 14, "kinetic_energy_and_motion": "Se 89%"}, {"frequency_cm-1": 252, "symmetry": "B", "area_percent_of_strongest": 25, "kinetic_energy_and_motion": "S 78%, Se 18%"}, {"frequency_cm-1": 309, "symmetry": "A", "area_percent_of_strongest": 100, "kinetic_energy_and_motion": "S 75%, Se 16%"}, {"frequency_cm-1": 313, "symmetry": "B", "area_percent_of_strongest": 21, "kinetic_energy_and_motion": "S 53%, Se 30%, B 16%"}, {"frequency_cm-1": 435, "symmetry": "B", "area_percent_of_strongest": 45, "kinetic_energy_and_motion": "B 87%"}, {"frequency_cm-1": 492, "symmetry": "A", "area_percent_of_strongest": 90, "kinetic_energy_and_motion": "B 95%"}, {"frequency_cm-1": 542, "symmetry": "B", "area_percent_of_strongest": 57, "kinetic_energy_and_motion": "B 85%"}, {"frequency_cm-1": 546, "symmetry": "A", "area_percent_of_strongest": 41, "kinetic_energy_and_motion": "B 98%"}, {"frequency_cm-1": 604, "symmetry": "B", "area_percent_of_strongest": 8, "kinetic_energy_and_motion": "B 84%; stretches B–S"}, {"frequency_cm-1": 632, "symmetry": "A", "area_percent_of_strongest": 72, "kinetic_energy_and_motion": "B 88%; stretches B–S"}], "optical_modes_by_where_symmetry_allows_them": {"Raman and infrared": "10A + 11B"}, "mean_electronic_permittivity": 7.92}, "structure": {"cell": {"a": 10.327, "b": 5.816, "c": 5.63, "beta": 120.14}, "sites": [["Ag", "4c", 0.1112, 0, 0.8799], ["B", "4c", 0.1215, 0.4686, 0.3835], ["Se", "2a", 0, 0.6316, 0], ["Se", "4c", 0.2601, 0.2323, 0.3364], ["S", "2b", 0, 0.3084, 0.5]], "relaxed_in": "r²SCAN", "starting_structure": "a guess, made by putting other elements into a known structure and scaling its cell"}, "ground_state": {"method": "r²SCAN", "program": "dft", "energy_above_hull_meV_per_atom": 64, "magnetic_order": "none"}, "notes_on_the_results": {"notes": ["Its lines under 50 cm⁻¹ aren't counted among the strongest, in the shares or in the efficiencies. They lie close to the laser's own line, and their areas go nearly as the inverse square of an unsure frequency. As calculated, and in percent of the strongest line above 50 cm⁻¹, those areas are 115 at 37 and 202 at 38 cm⁻¹.", "The line at 492 cm⁻¹ is 90% as strong as the strongest, so a small error could make them change places.", "In the vibration at 309 cm⁻¹, with the largest move of an atom taken as 0.1 Å, the first-order changes of length include −0.01 to +0.03 Å for B–Se (2.09 to 2.10 Å long) and −0.07 Å for Ag–S (2.58 Å long).", "For the three strongest lines above 50 cm⁻¹, the sites with at least 15% of the kinetic energy are: S (75%) in the A line at 309 cm⁻¹; B (95%) in the A line at 492 cm⁻¹; Ag (55%) and Se2 (22%) in the B line at 79 cm⁻¹. An element's sites are numbered in the structure's order.", "With a least direct gap of only 2.07 eV in r²SCAN, the Raman strengths are rough, and in our test a gap of 1.2 eV gave ZnO the wrong strongest line. They grow fast as a gap narrows, so any error in the gap shows in them, and a laser of 2.33 eV that is near the real gap, or above it, gives other strengths, by resonance.", "Polar modes are given at their transverse frequencies, with only the Raman area that is scattered within about 15 cm⁻¹ of those. Their longitudinal and oblique waves scatter at other frequencies, up to 647 cm⁻¹, and are left out of the lines, the total and the shares.", "The remaining notes are on the crystal's structure and ground state.", "The crystal's relaxation moved far from the starting structure."]}, "run_times": {"this_property": ["r²SCAN DFPT Γ-point phonons, permittivity and Born charges with their ground state (8 atoms, 120 k-points, 6×6×6 k-mesh for the density and further k-points of its own for the field's response): 72 s on 16 vCPUs (AMD EPYC).", "r²SCAN DFPT Raman tensors and χ⁽²⁾ with their ground state (8 atoms, 4×4×4 k-mesh, 7×7×7 k-mesh for the density and further k-points of its own for the field's response): 7.1 min on 16 vCPUs (AMD EPYC).", "Together these used 2.2 vCPU-hours."]}}